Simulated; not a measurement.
{"what": "One Xe atom of 50 eV hits fluorinated monoclinic HfO₂(-111), with 18.3 F per nm², along the normal, as an ion from a plasma would", "aimed_at": "point 1 of an evenly scattered sequence", "series": "Other records change one of the energy, the projectile, the angle, the aim and the surface.", "method": "Born–Oppenheimer dynamics on r²SCAN forces from plane-wave PAW DFT in VASP, at a cutoff of 400 eV, with the PAW files F_GW_new, Hf_sv_GW, O_GW_new and Xe_GW, the Γ point, Gaussian smearing of 0.08 eV and no dipole correction. Our script moved the atoms by velocity Verlet, with a varying time step. The slab was relaxed in r²SCAN, to forces of 0.04 eV/Å, and starts at rest, with no thermal or zero-point motion. The Xe arrives as a neutral atom with 50 eV far from the surface, and stands for an ion that has been neutralised on its way in. The atoms at the slab's back are on weak springs, with friction and a mass of at least 16 daltons, so that they take up the shock as a deep solid would. Atoms over 4.6 Å to the side of the first contact have a weaker friction, which takes up what would have spread sideways, unless the projectile has touched them or they're off their sites. Spin-polarised states are tried as atoms come loose. They're also tried every 70 steps while a bond is broken. From 371 fs on, up to 32 more trials come every four steps while a recoil of B, C, N, O, S, Se, Mo or W that has been torn from its bonds has no moment, or has come back with a high spin (when a lower one is tried), and up to 20 of them every ten steps while a bond is broken and there's no spin. A torn recoil counts as loose. If a trial's state is lower, and the atom or group that gains the moment is loose, that gets the difference back as motion, having been pulled back by too high a state. Otherwise the difference is lost. Whatever comes clear of the slab is taken out of the cell, and its energy is corrected for the rest of its way by calculating it and the slab apart. The run ends 60 fs after the last atom had 1 eV or was on its way out, or at a limit of time or steps. It goes on for up to 510 fs after the hardest collision while a halogen, or a projectile heavier than He, is driven in and most of the energy is potential, since it may then rebound. If a bond has changed, an atom other than H is over 2 Å from its place, or the slab has gained or lost an atom, it's then relaxed with its back held, which is a sudden quench.", "surface": "The slab was cut from the bulk crystal, with 3 trilayers, of which the lowest is held. Some of the top layer's O were each exchanged for two F, at places that were sought with the learned potential PET-MAD and ranked in r²SCAN+rVV10. That layer is an oxyfluoride, with about a quarter of the F below the surface. Its back has the same ending, which is held too. The cell is Hf₃₆O₄₈F₄₈, over 131 Å², and 10.8 Å thick. Here only 45 atoms count as its back, and the rest are free.", "known_errors": "This is one trajectory, and no yield or mean. The first collision changes smoothly with the aim and the energy, but what leaves and what damage stays can change wholly with a shift of a few tenths of an Å, as a real surface's vibrations would bring. The surface is undamaged, where one under a plasma is soon disordered. The electrons stay in their ground state, so an ion's neutralisation energy and any heating of the electrons are left out. Along the part of its path that lies no more than 1 Å outside the slab, Lindhard and Scharff's formula puts the projectile's loss to them at 3.3 eV (7% of its energy), which is only a rough guide for so slow an atom, and ignores the slab's gap, which should lessen it. The usual cells' sizes and frictions were tested with the learned potential NEP89 and a ZBL repulsion, on 780 impacts of Ar at 25 to 75 eV on 13 surfaces, against cells of about 800 to 1,500 atoms, which for the amorphous ones were wider but no deeper. The projectile's fate was the same in 97%, and the energy that it kept differed by a mean 0.4% of the impact's. Where either cell lost an atom off its top, both lost as many in about 70%. The counts of broken bonds differed by 28% of their mean. This sort of impact hasn't been checked against measurements.", "depths": "Depths count down from the host's top, which is the highest atom of its own elements in the slab at rest, outside any loose molecule, and are negative above that. Bonds are judged by distance.", "first_atoms_near_the_line_of_flight_in_r²SCAN": [{"atom": "F", "depth_Å": -0.96, "off_the_line_by_Å": 1.14, "bonded_to": "2 Hf", "its_shortest_bond_Å": 2.0, "Bader_charge_e": -0.71}, {"atom": "Hf", "depth_Å": 0.48, "off_the_line_by_Å": 1.3, "bonded_to": "3 O and 4 F", "its_shortest_bond_Å": 1.96, "Bader_charge_e": 2.69}, {"atom": "O", "depth_Å": 0.09, "off_the_line_by_Å": 1.92, "bonded_to": "3 Hf", "its_shortest_bond_Å": 1.96, "Bader_charge_e": -1.25}, {"atom": "F", "depth_Å": 1.08, "off_the_line_by_Å": 0.93, "bonded_to": "3 Hf", "its_shortest_bond_Å": 2.13, "Bader_charge_e": -0.78}], "outcome_in_r²SCAN": "The Xe is reflected, and keeps 3.15 eV (6.3% of its energy). Nothing else leaves within 472 fs. Once relaxed, atoms of the slab that have moved by over 1 Å: 3 Hf, 4 O and 8 F (the deepest began 1.7 Å beneath the host's top), of which 1 took a like atom's place. The furthest move is 2.56 Å. Bonds between its remaining atoms that are broken: 8 Hf–F and 7 Hf–O. New ones: 5 Hf–O and 2 Hf–F (2.10 to 2.67 Å).", "the_trajectory_in_r²SCAN": {"fs": 472, "steps": 176, "the_projectile's_greatest_depth_Å": 0.1, "its_closest_approaches_Å": {"F": 1.93, "Hf": 1.97, "O": 2.28}, "what_came_clear": [{"what": "Xe", "through": "the top", "clear_after_fs": 395, "kinetic_energy_far_away_eV": 3.15, "degrees_from_the_normal": 6, "turned_by_degrees": 174, "cost_of_the_rest_of_its_way_when_taken_out_eV": 0.03}], "greatest_kinetic_energy_of_one_of_the_slab's_atoms_eV": {"O": {"in_the_trajectory": 1.17, "from_a_head-on_collision_of_two_free_atoms": 19.36}, "Hf": {"in_the_trajectory": 9.34, "from_a_head-on_collision_of_two_free_atoms": 48.84}, "F": {"in_the_trajectory": 5.09, "from_a_head-on_collision_of_two_free_atoms": 22.09}}, "where_the_energy_is_at_the_end_eV": {"the_motion_of_all_that_left": 3.15, "the_motion_of_all_that_stayed": 11.6, "potential_energy": 17.36, "taken_up_by_friction": 18.85, "lost_by_the_total's_error": -0.96}, "some_steps": {"columns": ["fs", "the projectile's depth, Å", "its kinetic energy, eV", "its nearest atom, Å", "the slab's kinetic energy, eV", "the potential energy, eV"], "rows": [[1.3, -4.37, 50.02, "F 3.60", 0.0, -0.02], [8.9, -3.72, 49.93, "F 2.99", 0.0, 0.07], [16.5, -3.07, 48.99, "F 2.42", 0.03, 0.97], [24.3, -2.42, 44.73, "F 2.00", 0.89, 4.39], [32.6, -1.78, 37.34, "F 2.00", 5.13, 7.51], [41.6, -1.15, 27.71, "Hf 2.15", 5.78, 16.57], [49.6, -0.72, 16.3, "Hf 1.97", 13.37, 20.41], [53.7, -0.55, 12.81, "Hf 2.02", 16.88, 20.38], [113.8, 0.01, 0.64, "F 2.44", 18.82, 29.21], [221.5, -1.72, 2.82, "F 2.89", 14.36, 25.62], [310.7, -3.62, 3.21, "F 3.55", 14.25, 21.02], [370.5, -4.91, 3.18, "F 3.72", 14.46, 18.29], [412.5, null, null, null, 12.65, 18.36], [454.5, null, null, null, 12.22, 17.26]]}}, "the_hardest_collision": {"about": "The step with the greatest force on the projectile, before anything had left. Its potential energy counts from the slab at rest and the projectile far away, and is a single point in each method on r²SCAN's structures.", "fs": 49.6, "depth_Å": -0.72, "nearest_atom": "Hf", "distance_Å": 1.97, "r²SCAN_force_eV_per_Å": 39.9, "the_projectile's_kinetic_energy_eV": 16.3, "potential_energy_eV": {"r²SCAN": 20.41, "r²SCAN+rVV10": 19.99, "PBEsol": 18.96, "RPBE": 21.44}, "the_methods'_spread": "2.48 eV, which is 5% of the impact's energy"}, "afterwards": {"about": "The slab was relaxed in r²SCAN to forces of 0.02 eV/Å, which can leave a few tenths of an eV of strain. The lasting energy is that of this slab, and of each atom or group that was taken out, relaxed and at rest, over the untouched slab's and the free projectile's. The other methods' are single points on r²SCAN's structures.", "lasting_energy_eV (negative is downhill)": {"r²SCAN": 3.53, "r²SCAN+rVV10": 3.91, "PBEsol": 3.27, "RPBE": 1.75}, "methods_on_its_sign": "they agree", "starting_places_with_no_like_atom_within_1_Å": "3 Hf, 4 O and 7 F", "the_furthest_moves_of_over_1_Å": ["F from -0.04 -2.76 -0.73 to -0.90 -1.79 1.48", "O from -2.91 -3.94 -1.43 to -2.11 -2.74 -0.58", "O from 0.46 2.26 -1.71 to 1.48 3.34 -2.34", "F from 2.51 4.14 1.19 to 2.54 4.88 2.59", "F from 0.90 -0.24 -1.08 to 0.57 1.10 -1.86", "F from -2.29 -2.15 0.33 to -3.12 -1.03 0.94", "F from 1.84 -3.21 1.19 to 0.71 -3.13 0.33", "F from 0.22 -1.12 0.96 to 0.62 -0.66 -0.23", "F from -5.38 2.56 0.96 to -6.34 3.27 1.16", "O from 3.09 3.33 -1.21 to 2.99 3.84 -0.13"]}, "starting_structure": {"about": "36 atoms at and beneath the first contact, relaxed in r²SCAN. All places are in Cartesian Å, with x and y from the aim, and z from the host's top. The line of flight crosses x = y = 0 at z = 3.78.", "cell": [[11.87, 0.0, 0.0], [-4.945, 11.033, 0.0], [0.0, 0.0, 24.8]], "r²SCAN_gap_on_these_k-points_eV": 5.22, "atoms": ["F -0.35 3.53 1.78", "F -1.01 -3.82 1.78", "F 1.84 -3.21 1.19", "F -3.76 0.47 1.19", "F 0.22 -1.12 0.96", "F 2.80 -0.61 0.89", "F -2.80 3.07 0.89", "F 1.07 1.84 0.64", "F -2.29 -2.15 0.33", "F 3.97 1.53 0.33", "Hf -0.69 3.01 0.00", "Hf -1.35 -4.34 0.00", "O -1.52 1.18 -0.09", "O 4.09 -2.50 -0.09", "Hf 1.99 -2.06 -0.30", "Hf -3.61 1.62 -0.29", "Hf -1.10 -0.69 -0.48", "F -0.04 -2.76 -0.73", "F 0.62 4.60 -0.72", "Hf 2.21 1.47 -0.98", "Hf -4.06 -2.20 -0.98", "F 0.90 -0.24 -1.08", "O -3.17 -0.35 -1.21", "O 3.09 3.33 -1.21", "O 3.35 -0.26 -1.43", "O -2.25 3.42 -1.43", "O 0.46 2.26 -1.71", "O -1.10 -1.10 -2.42", "O 1.71 -2.06 -2.73", "O 2.50 1.56 -3.08", "Hf -2.79 -0.16 -3.35", "O -1.51 1.39 -3.54", "Hf 2.99 -0.50 -3.55", "Hf 0.44 2.02 -3.77", "Hf -0.03 -2.00 -3.97", "O 0.94 -0.04 -4.25"]}, "run_times": ["r²SCAN relaxation in VASP (132 atoms): 1,731 s on 32 vCPUs (AMD EPYC).", "single points of a free atom or molecule in VASP, in several spin states (r²SCAN) (1 atoms): 139 s on 16 vCPUs (AMD EPYC).", "a leg of a r²SCAN trajectory in VASP, 3 runs (133 atoms): 7,093 to 7,596 s each on 32 vCPUs (AMD EPYC, Intel Xeon).", "r²SCAN relaxation in VASP, after an impact (132 atoms): 5,748 s on 32 vCPUs (AMD EPYC).", "single points in VASP (r²SCAN, r²SCAN+rVV10, PBEsol, RPBE), 3 runs (132 to 133 atoms): 383 to 595 s each on 32 vCPUs (AMD EPYC, Intel Xeon).", "single points of a free atom or molecule in VASP, in several spin states (r²SCAN, r²SCAN+rVV10, PBEsol, RPBE) (1 atoms): 111 s on 16 vCPUs (AMD EPYC).", "r²SCAN single point in VASP, with Bader's charges by critic2 (132 atoms): 262 s on 32 vCPUs (AMD EPYC)."]}